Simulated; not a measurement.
{"formula": "Y2As4O9", "space_group": "P-1", "property": "Bader charges", "method": {"name": "r²SCAN, with Bader's analysis of the density", "program": "our DFT code", "known_error": "In our tests on over 100 crystals, our DFT code's and VASP's mean charges of an element differed by 0.01 e in the median, and by about 0.3 e at most, in perchlorates, where our DFT code's match a calculation with all the electrons."}, "notes": ["Sites are numbered by element in the order of the structure's list, and are given only where an element's atoms differ by 0.05 e or more.", "A Bader charge is not an oxidation state: in a salt it's usually smaller, and in an alloy it also counts how the atoms share the space.", "Our own script averages the atoms' charges, and gives any maximum of the density on a bond between two like atoms of a non-metal or metalloid to those atoms.", "The remaining notes are on the crystal's structure and ground state.", "The gap in r²SCAN is typically 20 to 30% too narrow, by our tests."], "values": {"mean_charges_e": {"Y": 2.32, "As": 1.77, "O": -1.3}, "charges_of_unlike_sites_e": {"As1": 1.79, "As2": 1.73, "As3": 1.78, "As4": 1.76, "O1": -1.3, "O2": -1.24, "O3": -1.27, "O4": -1.31, "O5": -1.27, "O6": -1.32, "O7": -1.34, "O8": -1.29, "O9": -1.34}, "mean_basin_volumes_Å3": {"Y": 12.3, "As": 18.0, "O": 13.9}}, "structure": {"cell": {"a": 6.7, "b": 7.444, "c": 9.613, "alpha": 95.73, "beta": 104.07, "gamma": 104.51}, "sites": [["Y", "2i", 0.2224, 0.0318, 0.409], ["Y", "2i", 0.2565, 0.5594, 0.3813], ["As", "2i", 0.1849, 0.2714, 0.0715], ["As", "2i", 0.2433, 0.4177, 0.7112], ["As", "2i", 0.3077, 0.8525, 0.7047], ["As", "2i", 0.3212, 0.743, 0.0846], ["O", "2i", 0.014, 0.729, 0.3332], ["O", "2i", 0.1001, 0.829, 0.0004], ["O", "2i", 0.1249, 0.6041, 0.645], ["O", "2i", 0.1274, 0.966, 0.6232], ["O", "2i", 0.1774, 0.5156, 0.1223], ["O", "2i", 0.2189, 0.247, 0.2528], ["O", "2i", 0.3427, 0.3743, 0.559], ["O", "2i", 0.3745, 0.8426, 0.2644], ["O", "2i", 0.4103, 0.8296, 0.5505]], "relaxed_in": "r²SCAN", "starting_structure": "a guess, made by putting other elements into another crystal's structure, and relaxing or resizing it with learned potentials"}, "ground_state": {"method": "r²SCAN", "program": "our DFT code", "energy_above_hull_meV_per_atom": 8, "magnetic_order": "none"}, "run_times": {"this_property": ["Our DFT code, r²SCAN single point with Bader charges (30 atoms, 96 k-points): 34 s on 16 vCPUs (AMD EPYC)."]}}